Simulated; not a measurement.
{"formula": "CaTi2O5", "space_group": "C2", "property": "infrared spectrum", "method": {"name": "r²SCAN, from the harmonic vibrations at Γ and the Born charges", "program": "dft", "known_error": "In our tests of r²SCAN on 200 measured infrared and Raman lines of 41 crystals, half of the frequencies were within 1.6% and nine in ten within 7%, soft ones worst, but no intensity was compared with a measurement."}, "notes": ["By symmetry, the optical modes are 34A + 35B, seen in both Raman and infrared spectra.", "Only a few kinds of bond are examined in naming a mode's motion, so it may also stretch others.", "The lines are at their harmonic, transverse frequencies, and a negative one is imaginary. Stability away from Γ wasn't calculated. Intensities are areas, averaged over directions and for a mole of the formula as it's written. A relative one has the largest as 100. Brackets give the direction of the field that is absorbed. Only the main shares of the kinetic energy are given.", "The remaining notes are on the crystal's structure and ground state.", "The gap in r²SCAN is typically 20 to 30% too narrow, by our tests."], "caution": "Some of these results are doubtful; see the notes after them.", "values": {"infrared_active_lines": 69, "strongest_line_cm-1": null, "as_calculated_for_the_unstable_structure": {"strongest_line_cm-1": 229, "its_intensity_km_per_mol": 1679, "total_intensity_km_per_mol": 12815, "highest_polar_longitudinal_frequency_cm-1": 886, "lines": [{"frequency_cm-1": -82, "symmetry": "B (⊥ b)", "relative_intensity": 17, "raman_active": true, "kinetic_energy": "Ca 72%, O 17%"}, {"frequency_cm-1": -25, "symmetry": "B (⊥ b)", "relative_intensity": 0, "raman_active": true, "kinetic_energy": "Ca 60%, O 33%"}, {"frequency_cm-1": 89, "symmetry": "B (⊥ b)", "relative_intensity": 14, "raman_active": true, "kinetic_energy": "Ca 60%, O 32%"}, {"frequency_cm-1": 111, "symmetry": "B (⊥ b)", "relative_intensity": 7, "raman_active": true, "kinetic_energy": "Ti 58%, O 25%, Ca 18%"}, {"frequency_cm-1": 113, "symmetry": "A (∥ b)", "relative_intensity": 10, "raman_active": true, "kinetic_energy": "Ti 42%, Ca 38%, O 20%"}, {"frequency_cm-1": 116, "symmetry": "A (∥ b)", "relative_intensity": 2, "raman_active": true, "kinetic_energy": "O 45%, Ti 41%"}, {"frequency_cm-1": 127, "symmetry": "B (⊥ b)", "relative_intensity": 3, "raman_active": true, "kinetic_energy": "Ti 55%, O 27%, Ca 17%"}, {"frequency_cm-1": 127, "symmetry": "A (∥ b)", "relative_intensity": 0, "raman_active": true, "kinetic_energy": "Ca 44%, Ti 41%, O 15%"}, {"frequency_cm-1": 132, "symmetry": "A (∥ b)", "relative_intensity": 0, "raman_active": true, "kinetic_energy": "Ca 50%, Ti 36%"}, {"frequency_cm-1": 144, "symmetry": "B (⊥ b)", "relative_intensity": 25, "raman_active": true, "kinetic_energy": "O 61%, Ti 21%, Ca 18%"}, {"frequency_cm-1": 153, "symmetry": "B (⊥ b)", "relative_intensity": 2, "raman_active": true, "kinetic_energy": "Ti 77%, O 19%"}, {"frequency_cm-1": 155, "symmetry": "A (∥ b)", "relative_intensity": 0, "raman_active": true, "kinetic_energy": "Ca 66%, O 21%"}, {"frequency_cm-1": 168, "symmetry": "A (∥ b)", "relative_intensity": 3, "raman_active": true, "kinetic_energy": "Ca 64%, O 23%"}, {"frequency_cm-1": 179, "symmetry": "B (⊥ b)", "relative_intensity": 13, "raman_active": true, "kinetic_energy": "O 44%, Ca 36%, Ti 19%"}, {"frequency_cm-1": 183, "symmetry": "A (∥ b)", "relative_intensity": 0, "raman_active": true, "kinetic_energy": "O 43%, Ca 34%, Ti 23%"}, {"frequency_cm-1": 183, "symmetry": "B (⊥ b)", "relative_intensity": 7, "raman_active": true, "kinetic_energy": "Ca 56%, Ti 24%, O 19%"}, {"frequency_cm-1": 193, "symmetry": "B (⊥ b)", "relative_intensity": 8, "raman_active": true, "kinetic_energy": "O 51%, Ca 26%, Ti 23%"}, {"frequency_cm-1": 197, "symmetry": "A (∥ b)", "relative_intensity": 0, "raman_active": true, "kinetic_energy": "Ti 89%"}, {"frequency_cm-1": 204, "symmetry": "A (∥ b)", "relative_intensity": 0, "raman_active": true, "kinetic_energy": "O 53%, Ti 42%"}, {"frequency_cm-1": 212, "symmetry": "B (⊥ b)", "relative_intensity": 0, "raman_active": true, "kinetic_energy": "O 42%, Ti 38%, Ca 20%"}, {"frequency_cm-1": 218, "symmetry": "B (⊥ b)", "relative_intensity": 0, "raman_active": true, "kinetic_energy": "Ti 49%, O 37%"}, {"frequency_cm-1": 229, "symmetry": "A (∥ b)", "relative_intensity": 100, "raman_active": true, "kinetic_energy": "O 64%, Ti 34%"}, {"frequency_cm-1": 232, "symmetry": "A (∥ b)", "relative_intensity": 3, "raman_active": true, "kinetic_energy": "O 53%, Ti 44%"}, {"frequency_cm-1": 237, "symmetry": "A (∥ b)", "relative_intensity": 17, "raman_active": true, "kinetic_energy": "O 48%, Ti 40%"}, {"frequency_cm-1": 244, "symmetry": "B (⊥ b)", "relative_intensity": 9, "raman_active": true, "kinetic_energy": "O 62%, Ti 29%"}, {"frequency_cm-1": 254, "symmetry": "B (⊥ b)", "relative_intensity": 3, "raman_active": true, "kinetic_energy": "O 63%, Ti 36%"}, {"frequency_cm-1": 255, "symmetry": "A (∥ b)", "relative_intensity": 0, "raman_active": true, "kinetic_energy": "O 90%"}, {"frequency_cm-1": 267, "symmetry": "B (⊥ b)", "relative_intensity": 9, "raman_active": true, "kinetic_energy": "O 77%, Ti 19%"}, {"frequency_cm-1": 270, "symmetry": "A (∥ b)", "relative_intensity": 0, "raman_active": true, "kinetic_energy": "O 86%"}, {"frequency_cm-1": 278, "symmetry": "B (⊥ b)", "relative_intensity": 2, "raman_active": true, "kinetic_energy": "O 80%"}, {"frequency_cm-1": 282, "symmetry": "A (∥ b)", "relative_intensity": 0, "raman_active": true, "kinetic_energy": "O 55%, Ti 41%"}, {"frequency_cm-1": 293, "symmetry": "A (∥ b)", "relative_intensity": 15, "raman_active": true, "kinetic_energy": "O 92%"}, {"frequency_cm-1": 309, "symmetry": "B (⊥ b)", "relative_intensity": 10, "raman_active": true, "kinetic_energy": "O 76%, Ti 18%"}, {"frequency_cm-1": 317, "symmetry": "B (⊥ b)", "relative_intensity": 47, "raman_active": true, "kinetic_energy": "Ti 59%, O 39%"}, {"frequency_cm-1": 318, "symmetry": "A (∥ b)", "relative_intensity": 0, "raman_active": true, "kinetic_energy": "O 86%"}, {"frequency_cm-1": 327, "symmetry": "A (∥ b)", "relative_intensity": 27, "raman_active": true, "kinetic_energy": "O 86%"}, {"frequency_cm-1": 332, "symmetry": "A (∥ b)", "relative_intensity": 0, "raman_active": true, "kinetic_energy": "O 70%, Ti 29%"}, {"frequency_cm-1": 332, "symmetry": "B (⊥ b)", "relative_intensity": 3, "raman_active": true, "kinetic_energy": "O 79%, Ti 16%"}, {"frequency_cm-1": 338, "symmetry": "B (⊥ b)", "relative_intensity": 0, "raman_active": true, "kinetic_energy": "O 92%"}, {"frequency_cm-1": 354, "symmetry": "A (∥ b)", "relative_intensity": 0, "raman_active": true, "kinetic_energy": "O 55%, Ti 40%"}, {"frequency_cm-1": 357, "symmetry": "B (⊥ b)", "relative_intensity": 0, "raman_active": true, "kinetic_energy": "O 85%"}, {"frequency_cm-1": 357, "symmetry": "A (∥ b)", "relative_intensity": 23, "raman_active": true, "kinetic_energy": "O 88%"}, {"frequency_cm-1": 364, "symmetry": "B (⊥ b)", "relative_intensity": 5, "raman_active": true, "kinetic_energy": "O 79%, Ti 19%"}, {"frequency_cm-1": 389, "symmetry": "A (∥ b)", "relative_intensity": 0, "raman_active": true, "kinetic_energy": "O 75%, Ti 24%"}, {"frequency_cm-1": 421, "symmetry": "B (⊥ b)", "relative_intensity": 10, "raman_active": true, "kinetic_energy": "O 85%"}, {"frequency_cm-1": 434, "symmetry": "A (∥ b)", "relative_intensity": 0, "raman_active": true, "kinetic_energy": "O 74%, Ti 25%"}, {"frequency_cm-1": 434, "symmetry": "B (⊥ b)", "relative_intensity": 29, "raman_active": true, "kinetic_energy": "O 46%, Ti 45%"}, {"frequency_cm-1": 446, "symmetry": "A (∥ b)", "relative_intensity": 0, "raman_active": true, "kinetic_energy": "O 66%, Ti 34%"}, {"frequency_cm-1": 461, "symmetry": "A (∥ b)", "relative_intensity": 63, "raman_active": true, "kinetic_energy": "O 89%", "motion": "stretches Ti–O"}, {"frequency_cm-1": 467, "symmetry": "B (⊥ b)", "relative_intensity": 21, "raman_active": true, "kinetic_energy": "O 83%, Ti 17%"}, {"frequency_cm-1": 481, "symmetry": "A (∥ b)", "relative_intensity": 0, "raman_active": true, "kinetic_energy": "O 80%, Ti 19%", "motion": "stretches Ti–O"}, {"frequency_cm-1": 493, "symmetry": "B (⊥ b)", "relative_intensity": 0, "raman_active": true, "kinetic_energy": "O 95%", "motion": "stretches Ti–O"}, {"frequency_cm-1": 499, "symmetry": "A (∥ b)", "relative_intensity": 2, "raman_active": true, "kinetic_energy": "O 59%, Ti 40%", "motion": "stretches Ti–O"}, {"frequency_cm-1": 502, "symmetry": "A (∥ b)", "relative_intensity": 0, "raman_active": true, "kinetic_energy": "O 81%, Ti 18%"}, {"frequency_cm-1": 502, "symmetry": "B (⊥ b)", "relative_intensity": 3, "raman_active": true, "kinetic_energy": "O 89%"}, {"frequency_cm-1": 512, "symmetry": "B (⊥ b)", "relative_intensity": 0, "raman_active": true, "kinetic_energy": "O 98%", "motion": "stretches Ti–O"}, {"frequency_cm-1": 525, "symmetry": "A (∥ b)", "relative_intensity": 69, "raman_active": true, "kinetic_energy": "O 98%", "motion": "stretches Ti–O"}, {"frequency_cm-1": 550, "symmetry": "B (⊥ b)", "relative_intensity": 12, "raman_active": true, "kinetic_energy": "O 69%, Ti 29%", "motion": "stretches Ti–O"}, {"frequency_cm-1": 597, "symmetry": "A (∥ b)", "relative_intensity": 1, "raman_active": true, "kinetic_energy": "O 98%", "motion": "stretches Ti–O"}, {"frequency_cm-1": 636, "symmetry": "B (⊥ b)", "relative_intensity": 40, "raman_active": true, "kinetic_energy": "O 78%, Ti 22%", "motion": "stretches Ti–O"}, {"frequency_cm-1": 643, "symmetry": "B (⊥ b)", "relative_intensity": 0, "raman_active": true, "kinetic_energy": "O 98%", "motion": "stretches Ti–O"}, {"frequency_cm-1": 647, "symmetry": "B (⊥ b)", "relative_intensity": 78, "raman_active": true, "kinetic_energy": "O 81%, Ti 19%", "motion": "stretches Ti–O"}, {"frequency_cm-1": 661, "symmetry": "A (∥ b)", "relative_intensity": 0, "raman_active": true, "kinetic_energy": "O 78%, Ti 21%", "motion": "stretches Ti–O"}, {"frequency_cm-1": 721, "symmetry": "B (⊥ b)", "relative_intensity": 17, "raman_active": true, "kinetic_energy": "O 92%", "motion": "stretches Ti–O"}, {"frequency_cm-1": 739, "symmetry": "A (∥ b)", "relative_intensity": 0, "raman_active": true, "kinetic_energy": "O 94%", "motion": "stretches Ti–O"}, {"frequency_cm-1": 771, "symmetry": "B (⊥ b)", "relative_intensity": 24, "raman_active": true, "kinetic_energy": "O 87%", "motion": "stretches Ti–O"}, {"frequency_cm-1": 791, "symmetry": "A (∥ b)", "relative_intensity": 0, "raman_active": true, "kinetic_energy": "O 75%, Ti 24%", "motion": "stretches Ti–O"}, {"frequency_cm-1": 837, "symmetry": "A (∥ b)", "relative_intensity": 0, "raman_active": true, "kinetic_energy": "O 82%, Ti 18%", "motion": "stretches Ti–O"}, {"frequency_cm-1": 850, "symmetry": "B (⊥ b)", "relative_intensity": 4, "raman_active": true, "kinetic_energy": "O 87%", "motion": "stretches Ti–O"}]}}, "structure": {"cell": {"a": 16.836, "b": 3.795, "c": 9.074, "beta": 100.66}, "sites": [["Ca", "2a", 0, 0, 0], ["Ca", "4c", 0.1613, 0.9964, 0.5229], ["Ti", "4c", 0.0404, 0.5142, 0.7061], ["Ti", "4c", 0.1551, 0.494, 0.1916], ["Ti", "4c", 0.2075, 0.4923, 0.8706], ["O", "2b", 0, 0.494, 0.5], ["O", "4c", 0.0448, 0.993, 0.7195], ["O", "4c", 0.0447, 0.4928, 0.1776], ["O", "4c", 0.1135, 0.4931, 0.9359], ["O", "4c", 0.1568, 0.4947, 0.6751], ["O", "4c", 0.1696, 0.9937, 0.1654], ["O", "4c", 0.1956, 0.4951, 0.3889], ["O", "4c", 0.2376, 0.993, 0.8936]], "relaxed_in": "r²SCAN", "starting_structure": "a guess, made by putting other elements into another crystal's structure, and relaxing or resizing it with learned potentials"}, "ground_state": {"method": "r²SCAN", "program": "dft", "energy_above_hull_meV_per_atom": 44, "magnetic_order": "none"}, "notes_on_the_results": {"notes": ["No line or strength counts as a value, since the structure is unstable.", "The Born charges, as means over directions and each element's atoms, are 2.68 for Ca, 5.37 for Ti and −2.68 for O. A line's dipole needn't follow from the mean Born charges, since their principal values run from 4.20 to 7.74 for Ti and from −6.36 to −1.08 for O.", "An imaginary frequency means that in r²SCAN the crystal would distort along that vibration. Moving the atoms along the vibration at 82i cm⁻¹ would lower the space group to P1.", "The remaining notes are on the crystal's structure and ground state.", "The crystal lies 44 meV per atom above another structure of this formula, one built by analogy with a form of CaGe₂O₅, in space group Pbam."]}, "run_times": {"this_property": ["r²SCAN DFPT Γ-point phonons, permittivity and Born charges with their ground state (24 atoms, 36 k-points, further k-points of its own for the field's response): 81 s on 16 vCPUs (AMD EPYC)."]}}